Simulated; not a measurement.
{"material": "Fm-3m YP(100) on P4/mmm K₂PtCl₄(111)", "family": "metals on semiconductors and insulators", "design": {"substrate": "K2PtCl4", "film": "YP", "fit": 1}, "method": "One abrupt interface between two stoichiometric slabs in vacuum, at 0 K, with the film strained to the substrate. Indices are on the axes of each space group's standard setting. Each crystal was relaxed beforehand in r²SCAN+rVV10 in VASP. The learned potential PET-MAD ranked its faces and endings, and with D3 chose the arrangement, and but for magnetic metals and some other magnets set the film's thinning and inner displacements and each slab's far face, which DFT holds as they are. r²SCAN+rVV10 in our DFT code (PAW, 480 eV, dipole correction) relaxed up to 6 Å on each side of the interface, and the same atoms of each slab alone, for up to three pairs of endings. The values are those of the pair with the highest work of separation less the cost of its two cuts, which is the potential's less what the bare slabs gain in DFT. Band edges are those of the unstrained bulk crystals in HSE06, plus any spin–orbit shift from r²SCAN in VASP, lined up by the atoms' potentials in each slab's middle, and followed to the interface along any field there.", "check_against_measurements": {"summary": "The barriers were compared with published measurements on 249 pairs, whatever face was measured and with a pair's two barriers related by its measured gap, and were 0.45 eV off for electrons and 0.53 for holes (root mean square), with the largest misses on wide gaps. Their differences between two substrates under one metal beat predicting none, though for electrons only narrowly without the gaps of over 5 eV, but those between two metals on one substrate didn't: they were 0.44 eV off against 0.38, though 70% of those measured at 0.2 eV or more had the right sign. The works were compared with those of 62 pairs, mostly from liquid drops on ceramics or glass and then raised by 28% (the median by which the solid metals' calculated surface energies exceed their liquids' measured surface tensions), and were 0.76 J/m² too high on average, most of all on nitrides, SiC and diamond, and their differences were worse than predicting none (1.04 against 0.54 J/m²). The dipole is unchecked. Where two metals' barriers were calculated to differ by 0.65 eV or more, the measured difference was typically a third of that, so a ranking of metals is the calculation's, and may not hold in real contacts. The 25 electron barriers that were calculated at 0.6 eV or less, with 1.5 eV or more for holes, were 0.5 eV too low on average. About a fifth of the library was added after this comparison: most of its magnets, ordered alloys and semimetals, every crystal of over 24 atoms, and those with Pr, Nd or a noble gas. Eleven electron barriers with those metals, seven of them Cr's, were then 0.77 eV off, or 0.43 without Cr on BN, which was 2.2 eV too low. Three more were stopped unfinished.", "properties": {"electron barrier": {"bar": "missed, with an error in a change of substrate of 0.63 eV, against a bar of 0.40 and 1.31 for predicting no change", "least_change_taken_as_resolved": "0.65 eV"}, "hole barrier": {"bar": "missed, with an error in a change of substrate of 0.80 eV, against a bar of 0.40 and 1.71 for predicting no change", "least_change_taken_as_resolved": "0.8 eV"}}, "failed": {"a barrier's change between two metals on one substrate": "an error of 0.44 eV, against a bar of 0.40 and 0.38 for predicting no change", "work of separation": "an error in a change of 1.04 J/m², against a bar of 0.45 and 0.54 for predicting no change"}}, "known_limit": "Against measurements of liquid metals on crystals with a gap, this method's works of separation did worse than predicting no change. They are those of ideal, clean faces, and can be many times the measured ones, above all on diamond, SiC and nitrides.", "warnings": ["Nothing tests how far the two crystals would react in time, or whether this interface could be grown. Other faces, endings or oxygen contents can give very different values."], "caution": "Some of these results are doubtful; see the notes after them.", "substrate": {"formula": "K2PtCl4", "space_group": "P4/mmm", "lattice_lengths_A": [6.973, 6.973, 4.049], "face": "(111)", "cells_in_the_ending": 1, "outer_planes_before_relaxing": "Cl, K₂PtCl₂ at 1.5 Å, Cl₂ at 3.0 Å (the cut goes through a plane of Cl₂, and leaves it partly filled, with Cl)", "on_the_relaxed_bare_face": "each element's outermost atom lies at a depth of 0.0 Å for Cl, 1.4 Å for Pt and 1.5 Å for K", "hse06_gap_eV": 3.07, "r2scan_rvv10_gap_without_spin_orbit_coupling_eV": 2.06, "spin_orbit_coupling_included": true, "bare_ionisation_energy_eV": 6.38, "bare_electron_affinity_eV": 3.31}, "film": {"formula": "YP", "space_group": "Fm-3m", "lattice_lengths_A": [5.67, 5.67, 5.67], "face": "(100)", "cells_in_the_ending": 1, "outer_planes_before_relaxing": "YP, YP at 2.8 Å", "on_the_relaxed_bare_face": "each element's outermost atom lies at a depth of 0.0 Å for P and 0.1 Å for Y", "note": "The lattice lengths are the unstrained crystal's, and the bare levels the strained film's.", "bare_work_function_eV": 4.01}, "fit": "8 cells of YP(100) on 2 of K₂PtCl₄(111), with [01-1] along [01-1], in 125.8 Å² and 164 atoms; the film is strained by +0.6% and −2.7% in the plane and +0.4% along its normal", "values": {"electron_barrier_eV": 0.95, "hole_barrier_eV": 2.12, "work_of_separation_J_per_m2": 0.61, "shortest_distance_across_A": 2.23, "interface_dipole_eV": -0.25}, "standard_errors": {}, "definitions": {"electron_barrier_eV": "The substrate's conduction edge less the Fermi level.", "hole_barrier_eV": "The Fermi level less the substrate's valence edge.", "work_of_separation_J_per_m2": "The energy to part the interface into two relaxed slabs, with the film still strained.", "shortest_distance_across_A": "The shortest distance between an atom of the substrate and one of the film.", "interface_dipole_eV": "How far joining raises the film's levels against the substrate's, from where a common vacuum level puts them."}, "search": ["the learned potential PET-MAD, with D3's dispersion, relaxed 32 placings, and has a work of separation of 0.79 J/m² for this one", "K₂PtCl₄ ends, before relaxing and in one cell of its face, in Cl, K₂PtCl₂ at 1.5 Å, Cl₂ at 3.0 Å (the cut goes through a plane of Cl₂, and leaves it partly filled, with Cl)", "YP ends, before relaxing and in one cell of its face, in YP, YP at 2.8 Å"], "other_endings": [], "bonding": "shortest distance across 2.23 Å (P–Pt, the film's atom first); contacts within 1.17 times their covalent radii and 0.7 Å of both atoms' shortest: P–Pt 0.8 per nm² at 2.23 Å, Y–Cl 5.6 per nm² at 2.62–2.95 Å, Y–Pt 0.8 per nm² at 2.78 Å, P–K 3.2 per nm² at 3.42–3.51 Å", "structure": {"cell_A": [[8.063, 0.0, 0.0], [3.997, 15.605, 0.0], [0.0, 0.0, 46.08]], "symbols": "Cl K K Pt Cl Cl Cl Cl K K Pt Cl Cl Cl Cl K K Pt Cl Cl Cl Cl K K Pt Cl Cl Cl Cl K K Pt Cl Cl Cl Cl K K Pt Cl Cl Cl Cl K K Pt Cl Cl Cl Cl K K Pt Cl Cl Cl Cl K K Pt Cl Cl Cl Cl K K Pt Cl Cl Cl Cl K K Pt Cl Cl Cl Cl K K Pt Cl Cl Cl Y P Y P Y P Y P Y P Y P Y P Y P Y P Y P Y P Y P Y P Y P Y P Y P Y P Y P Y P Y P Y P Y P Y P Y P Y P Y P Y P Y P Y P Y P Y P Y P Y P Y P Y P Y P Y P Y P Y P Y P", "substrate_atoms": 84, "positions_from_the_learned_potential_A": [[6.69, 1.06, 7.09], [2.18, 7.81, 8.56], [7.08, 3.72, 8.56], [6.1, 7.74, 8.5], [1.51, 1.76, 8.49], [4.7, 5.9, 8.5], [7.59, 6.59, 9.86], [4.65, 2.63, 10.23], [2.05, 1.49, 11.65], [5.1, 5.44, 11.65], [6.09, 1.53, 11.68], [7.51, 3.36, 11.67], [2.64, 7.49, 11.67], [7.51, 0.42, 13.13], [2.65, 4.18, 13.32], [8.1, 3.09, 14.79], [3.05, 6.99, 14.79], [4.07, 3.09, 14.79], [5.48, 4.92, 14.79], [2.65, 1.26, 14.79], [5.48, 2.0, 16.26], [8.68, 5.75, 16.45], [6.06, 4.66, 17.92], [3.05, 0.76, 17.92], [2.03, 4.66, 17.92], [3.45, 6.49, 17.92], [8.68, 2.83, 17.92], [3.45, 3.57, 19.39], [6.65, 7.32, 19.58], [3.88, 6.22, 20.98], [1.09, 2.41, 21.13], [8.02, 6.26, 21.11], [3.5, 0.23, 21.04], [6.54, 4.46, 21.16], [1.33, 5.17, 22.61], [7.46, 1.46, 23.54], [9.2, 8.06, 24.08], [5.72, 3.93, 24.15], [8.27, 0.97, 25.73], [3.05, 2.66, 24.72], [3.58, 6.48, 24.82], [6.81, 6.58, 24.86], [4.66, 8.86, 7.09], [4.21, 0.01, 8.56], [5.05, 11.52, 8.56], [4.07, 15.55, 8.5], [7.54, 9.56, 8.49], [10.73, 13.7, 8.5], [5.56, 14.4, 9.86], [10.68, 10.43, 10.23], [8.08, 9.29, 11.65], [11.13, 13.24, 11.65], [4.05, 9.33, 11.68], [5.48, 11.16, 11.67], [8.67, 15.29, 11.67], [5.48, 8.23, 13.13], [8.68, 11.98, 13.32], [6.06, 10.89, 14.79], [9.08, 14.79, 14.79], [10.1, 10.89, 14.79], [3.45, 12.72, 14.79], [8.68, 9.06, 14.79], [3.45, 9.8, 16.26], [6.65, 13.56, 16.45], [4.03, 12.46, 17.92], [9.08, 8.56, 17.92], [8.06, 12.46, 17.92], [9.48, 14.29, 17.92], [6.65, 10.63, 17.92], [9.48, 11.37, 19.39], [4.61, 15.13, 19.58], [10.11, 13.99, 20.98], [7.03, 10.15, 20.91], [6.1, 13.98, 20.96], [9.46, 8.09, 21.06], [4.65, 12.15, 20.97], [7.61, 12.81, 22.3], [3.43, 9.84, 24.82], [4.73, 0.24, 24.0], [5.0, 12.28, 24.0], [5.16, 8.22, 24.87], [6.8, 9.92, 24.76], [10.54, 13.61, 24.76], [6.48, 14.47, 25.07], [6.95, 2.43, 38.87], [8.96, 4.38, 38.99], [8.96, 4.38, 36.14], [6.95, 2.43, 36.11], [6.95, 2.42, 33.29], [8.96, 4.37, 33.29], [8.98, 4.37, 30.41], [6.95, 2.43, 30.5], [6.94, 2.43, 27.69], [8.96, 4.42, 27.63], [2.92, 2.43, 38.87], [4.93, 4.38, 38.99], [4.93, 4.38, 36.14], [2.92, 2.43, 36.11], [2.92, 2.42, 33.29], [4.93, 4.37, 33.29], [4.92, 4.37, 30.42], [2.92, 2.43, 30.45], [2.88, 2.44, 27.34], [4.95, 4.38, 27.62], [2.91, 6.33, 38.87], [4.92, 8.28, 38.99], [4.92, 8.28, 36.14], [2.91, 6.33, 36.11], [2.91, 6.33, 33.29], [4.92, 8.28, 33.29], [4.93, 8.28, 30.47], [2.91, 6.33, 30.46], [2.94, 6.32, 27.59], [4.93, 8.28, 27.78], [6.94, 6.33, 38.87], [8.95, 8.28, 38.99], [8.95, 8.28, 36.14], [6.94, 6.33, 36.11], [6.94, 6.33, 33.29], [8.96, 8.28, 33.29], [8.96, 8.28, 30.41], [6.95, 6.32, 30.48], [6.95, 6.34, 27.62], [8.98, 8.27, 27.62], [2.9, 10.23, 38.87], [4.91, 12.18, 38.99], [4.91, 12.18, 36.14], [2.9, 10.23, 36.11], [2.9, 10.23, 33.29], [4.92, 12.18, 33.29], [4.9, 12.19, 30.4], [2.9, 10.23, 30.47], [2.91, 10.23, 27.59], [4.91, 12.16, 27.63], [6.93, 10.23, 38.87], [8.95, 12.18, 38.99], [8.95, 12.18, 36.14], [6.93, 10.23, 36.11], [6.94, 10.23, 33.29], [8.95, 12.18, 33.29], [8.95, 12.18, 30.42], [6.94, 10.23, 30.47], [6.93, 10.22, 27.58], [8.94, 12.14, 27.66], [10.96, 14.13, 38.87], [0.91, 0.48, 38.99], [0.91, 0.48, 36.14], [10.95, 14.13, 36.11], [10.96, 14.13, 33.29], [0.91, 0.47, 33.29], [0.91, 0.47, 30.44], [10.95, 14.13, 30.44], [10.93, 14.15, 27.33], [0.91, 0.47, 27.78], [6.93, 14.13, 38.87], [4.94, 0.48, 38.99], [4.94, 0.48, 36.14], [6.92, 14.13, 36.11], [6.93, 14.13, 33.29], [4.94, 0.47, 33.29], [4.93, 0.47, 30.4], [6.92, 14.13, 30.47], [6.95, 14.09, 27.57], [4.91, 0.49, 27.63]], "relaxed_positions_A": [[6.69, 1.06, 7.09], [2.18, 7.81, 8.56], [7.08, 3.72, 8.56], [6.1, 7.74, 8.5], [1.51, 1.76, 8.49], [4.7, 5.9, 8.5], [7.59, 6.59, 9.86], [4.65, 2.63, 10.23], [2.05, 1.49, 11.65], [5.1, 5.44, 11.65], [6.09, 1.53, 11.68], [7.51, 3.36, 11.67], [2.64, 7.49, 11.67], [7.51, 0.42, 13.13], [2.65, 4.18, 13.32], [8.1, 3.09, 14.79], [3.05, 6.99, 14.79], [4.07, 3.09, 14.79], [5.48, 4.92, 14.79], [2.65, 1.26, 14.79], [5.48, 2.0, 16.26], [8.68, 5.75, 16.45], [6.06, 4.66, 17.92], [3.05, 0.76, 17.92], [2.03, 4.66, 17.92], [3.45, 6.49, 17.92], [8.68, 2.83, 17.92], [3.45, 3.57, 19.39], [6.65, 7.32, 19.58], [3.93, 6.21, 21.14], [1.19, 2.36, 21.25], [8.03, 6.23, 21.07], [3.54, 0.19, 21.0], [6.58, 4.44, 21.12], [1.31, 5.15, 22.58], [7.44, 1.36, 23.41], [9.17, 8.04, 24.12], [5.82, 3.83, 24.23], [8.17, 0.96, 25.66], [3.05, 2.71, 24.64], [3.57, 6.45, 24.69], [6.76, 6.57, 24.77], [4.66, 8.86, 7.09], [4.21, 0.01, 8.56], [5.05, 11.52, 8.56], [4.07, 15.55, 8.5], [7.54, 9.56, 8.49], [10.73, 13.7, 8.5], [5.56, 14.4, 9.86], [10.68, 10.43, 10.23], [8.08, 9.29, 11.65], [11.13, 13.24, 11.65], [4.05, 9.33, 11.68], [5.48, 11.16, 11.67], [8.67, 15.29, 11.67], [5.48, 8.23, 13.13], [8.68, 11.98, 13.32], [6.06, 10.89, 14.79], [9.08, 14.79, 14.79], [10.1, 10.89, 14.79], [3.45, 12.72, 14.79], [8.68, 9.06, 14.79], [3.45, 9.8, 16.26], [6.65, 13.56, 16.45], [4.03, 12.46, 17.92], [9.08, 8.56, 17.92], [8.06, 12.46, 17.92], [9.48, 14.29, 17.92], [6.65, 10.63, 17.92], [9.48, 11.37, 19.39], [4.61, 15.13, 19.58], [10.21, 14.01, 21.19], [7.04, 10.11, 21.01], [6.12, 13.96, 20.92], [9.48, 8.06, 21.04], [4.68, 12.14, 20.94], [7.61, 12.81, 22.26], [3.41, 9.82, 24.69], [4.75, 0.27, 24.11], [5.01, 12.29, 24.04], [5.11, 8.2, 24.8], [6.75, 9.88, 24.64], [10.52, 13.57, 24.67], [6.42, 14.55, 25.0], [6.94, 2.43, 38.83], [8.95, 4.38, 38.95], [8.95, 4.38, 36.09], [6.94, 2.43, 36.07], [6.94, 2.42, 33.25], [8.95, 4.38, 33.25], [8.97, 4.37, 30.38], [6.94, 2.43, 30.46], [6.93, 2.42, 27.67], [8.94, 4.42, 27.54], [2.91, 2.43, 38.83], [4.92, 4.38, 38.95], [4.92, 4.38, 36.09], [2.91, 2.43, 36.07], [2.91, 2.42, 33.25], [4.92, 4.38, 33.25], [4.91, 4.36, 30.39], [2.91, 2.42, 30.38], [2.89, 2.45, 27.34], [4.95, 4.38, 27.55], [2.9, 6.33, 38.83], [4.91, 8.28, 38.95], [4.91, 8.28, 36.09], [2.9, 6.33, 36.07], [2.9, 6.33, 33.25], [4.91, 8.28, 33.25], [4.92, 8.28, 30.43], [2.91, 6.32, 30.41], [2.93, 6.32, 27.56], [4.92, 8.28, 27.68], [6.93, 6.33, 38.83], [8.94, 8.28, 38.95], [8.94, 8.28, 36.09], [6.93, 6.33, 36.07], [6.93, 6.33, 33.25], [8.94, 8.28, 33.25], [8.95, 8.28, 30.39], [6.94, 6.32, 30.43], [6.94, 6.33, 27.6], [8.97, 8.27, 27.53], [2.89, 10.23, 38.83], [4.9, 12.18, 38.95], [4.9, 12.18, 36.09], [2.89, 10.23, 36.07], [2.89, 10.23, 33.25], [4.9, 12.18, 33.25], [4.9, 12.19, 30.37], [2.89, 10.23, 30.41], [2.91, 10.22, 27.56], [4.9, 12.15, 27.54], [6.92, 10.23, 38.83], [8.94, 12.18, 38.95], [8.94, 12.18, 36.09], [6.92, 10.23, 36.07], [6.92, 10.23, 33.25], [8.94, 12.18, 33.25], [8.94, 12.18, 30.38], [6.93, 10.23, 30.41], [6.93, 10.21, 27.56], [8.92, 12.12, 27.56], [10.95, 14.13, 38.83], [0.9, 0.48, 38.95], [0.9, 0.48, 36.09], [10.94, 14.13, 36.07], [10.95, 14.13, 33.25], [0.9, 0.47, 33.25], [0.9, 0.47, 30.42], [10.94, 14.12, 30.37], [10.91, 14.13, 27.33], [0.9, 0.47, 27.68], [6.92, 14.13, 38.83], [4.93, 0.48, 38.95], [4.93, 0.48, 36.09], [6.91, 14.13, 36.07], [6.92, 14.13, 33.25], [4.93, 0.47, 33.25], [4.92, 0.47, 30.36], [6.91, 14.13, 30.41], [6.94, 14.09, 27.52], [4.89, 0.48, 27.56]], "largest_force_eV_per_A": 0.024}, "notes_on_the_results": {"warnings": ["K₂PtCl₄'s bare levels, and so the dipole, are those of its partly filled plane, and may be far from a real surface's. So may the line-up, where the crystals hardly bond.", "YP has few states at its Fermi level, which its faces, strain or doping can therefore move, and it's calculated without spin–orbit coupling.", "The joined cell has rearranged, moving an atom of Cl in K₂PtCl₄ by 2.5 Å, and another search could end elsewhere.", "The crystals have begun to react or mix, and the values include that. These atoms have lost at least half of their shortest bonds to their own crystal, and are bonded to the other: 1 Pt of K₂PtCl₄ (from Cl to P) and 3 Cl of K₂PtCl₄ (from Pt to Y)."]}, "run_times": ["structure search with the learned potential PET-MAD and D3 (164 atoms): 388 s on 16 vCPUs (AMD EPYC).", "r²SCAN+rVV10 potentials and edges of a bulk crystal in our DFT code (7 atoms): 5 s on 16 vCPUs (AMD EPYC).", "HSE06 band edges of a bulk crystal in our DFT code (7 atoms): 10 s on 16 vCPUs (Intel Xeon).", "r²SCAN+rVV10 relaxation of a slab in our DFT code, 3 runs (80 to 164 atoms): 35 to 514 s each on 16 vCPUs (AMD EPYC, Intel Xeon).", "r²SCAN+rVV10 single point of a slab in our DFT code (164 atoms): 399 s on 60 vCPUs (Intel Xeon).", "r²SCAN+rVV10 single point of a slab in our DFT code, 2 runs (80 to 84 atoms): 109 to 171 s each on 16 vCPUs (AMD EPYC)."]}